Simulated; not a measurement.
{"reaction": "NbBr5 + SiH2I2 → NbBr4I + SiH2BrI", "what": "Exchange of ligands in the gas: Br on Nb changes places with I on the Si of SiH2I2.", "about": "One reaction of two uncharged molecules in the gas. The first is a precursor for atomic layer or chemical vapour deposition, a fragment of one or the product of its earlier exchanges, and the other a co-reactant, etchant, by-product or radical that it may meet. Such reactions run where doses overlap, and are only analogues of those on a surface. The reaction was listed by rule, so the same pair may react faster in another way, and its molecules may never have been made. Each is taken as a monomer, though some, such as BH3 and many of Al's, dimerise. Formulas show which atoms are joined, and no multiple bonds.", "method": {"program": "PySCF 2.15.1, in Gaussian basis sets with density fitting. Elements beyond Kr have scalar-relativistic core potentials, and lighter ones no relativity.", "search": "The learned potential OrbMol-v2 searched each molecule's shapes, conformers and spins. It sought the path from random guesses with the bonds half made, and by drawing the free molecules together, and followed each saddle down on both sides. Isomers of one complex are taken to interconvert freely.", "structures": "The lowest few forms of each molecule and the lowest path's saddles were relaxed in ωB97X-D3(BJ), in def2-TZVP with def2-SVP on C and H. So were that path's intermediates, and the reactants' complex and the deepest one where the potential binds them by over 34 kJ/mol, in one whole spin. That functional also gave the harmonic vibrations (by finite differences), the dipoles, the Mayer bond orders and the Hirshfeld charges, whose free atoms are spherical, spin-restricted Hartree–Fock ones.", "energies": "Single points on those structures in def2-TZVPD, with no counterpoise correction. ωB97M-V is the main method, and each molecule has the spin that is lowest in it. Open shells are unrestricted, and so is a singlet saddle, pair's complex or molecule with a partly filled d shell, where ωB97X-D3(BJ) finds that lower. Those states were tested for stability only in that functional, from which the others start. The d⁰ molecules of Cr, Ru and Os were tested too, unless a doubt says otherwise, but are taken as open shells only where all four functionals prefer that by 8 kJ/mol or more, since exact exchange favours it. Other singlet molecules are restricted and untested. r²SCAN has no exact exchange, and usually puts barriers too low. Spin–orbit coupling is left out, but for the levels of free O, OH and halogen atoms, which are from separate first-order PBE0 runs in our DFT code.", "CCSD(T)": "On restricted Hartree–Fock orbitals with a frozen core, in def2-TZVPP, plus MP2's change on going to def2-QZVPP. It isn't extrapolated to a complete basis. Transition metals' outer s and p shells, and the d shells of Ga to Br and In to I, are correlated in these valence bases with no counterpoise correction, which overbinds their saddles and complexes (by up to 26 kJ/mol, or 39%, in a few tests in MP2).", "thermal_terms": "Ideal gases at 1 bar, of rigid rotors with unscaled harmonic vibrations, each in one conformer. The entropy of modes under about 100 cm⁻¹ is damped by Grimme's formula. All the methods share these terms.", "rates": "Transition-state theory from the free reactants over each saddle, with Eckart's tunnelling. That is in series with their meeting, as hard spheres 5 Å across, and with the products' parting, by detailed balance with such a meeting (or for a single product, with its falling apart at kT/h). They're forward rates, in the limit of high pressure, with any complex in a steady state. An error of 10 kJ/mol changes one eightfold at 300 °C. The shared entropies' error can be tenfold too, and isn't in the spread."}, "known_errors": ["Against measurements on small molecules, ωB97M-V missed three of our five marks. Its reaction enthalpies are off by 7 kJ/mol on average (8%) in 27 cases with no transition metal, which passed, and by 20 (24%) in 14 with one, which missed. Its 16 rates of abstraction are off threefold on average, which passed. Its 12 other rates are off twentyfold, and their changes between like cases by 106%, which missed. The worst are its only two of transition metals: Ti(NMe2)4 with NH3 is ten million times too slow, for no known reason, and Fe(CO)4 with H2, which changes spin, 20,000 times too fast. Its 20 activation energies are off by 7 kJ/mol (42%), which missed. In that order CCSD(T), which lacks that Ti case, is off by 6%, 16%, elevenfold, eightfold and 21%. Four more cases have no calculated rate. Nearly all the rates are of silanes and germanes, and none is of Mo, W, Ru, Rh or Ir, nor of an exchange between centres, a silylation, an addition to an oxo or a transfer of O.", "In 47 random cases with a rate, most of them small, a separate search from other random starts gave one over ten times higher in 1 (2%), by 300,000 times, and over ten times lower in 2.", "DFT refines only the potential's lowest saddle for a stage, unless that fails. "], "molecules": {"NbBr5": {"spin": "singlet", "reacting_bonds": ["Nb–Br 2.45 Å, order 1.16"], "charges_e": ["Nb +0.61"], "dipole_D": 0.01, "symmetry_number": 6}, "SiH2I2": {"spin": "singlet", "reacting_bonds": ["Si–I 2.41 Å, order 1.18"], "charges_e": ["Si +0.24"], "dipole_D": 0.84, "symmetry_number": 2}, "NbBr4I": {"spin": "singlet", "reacting_bonds": ["Nb–I 2.60 Å, order 1.29"], "charges_e": ["Nb +0.58"], "dipole_D": 0.32, "symmetry_number": 2}, "SiH2BrI": {"spin": "singlet", "reacting_bonds": ["Si–Br 2.20 Å, order 1.17"], "charges_e": ["Si +0.27"], "dipole_D": 1.02, "symmetry_number": 1}}, "reaction_enthalpy_at_298_K_kJ_mol": {"ωB97M-V": -2.0, "PW6B95-D3(BJ)": -4.2, "PBE0-D3(BJ)": -2.1, "r²SCAN-D4": -0.6, "CCSD(T)": -6.4, "range": "5.8 kJ/mol, of values near zero", "signs": "too near zero to tell"}, "of_which_zero_point_kJ_mol": 0.4, "reaction_entropy_at_298_K_J_mol_K": 13.7, "ωB97M-V_reaction_free_energy_at_1_bar_kJ_mol": {"100 °C": -7.0, "200 °C": -8.3, "300 °C": -9.5, "400 °C": -10.8}, "paths": [{"whole_spin": "singlet", "tries": 192, "path": "The lowest found. A lower one may exist.", "stages": [{"saddle_between": "the reactants' complex and the products' complex, by descents in DFT", "imaginary_mode_cm-1": "97i", "enthalpy_over_the_free_reactants_at_298_K_kJ_mol": {"ωB97M-V": 64.7, "PW6B95-D3(BJ)": 47.1, "PBE0-D3(BJ)": 52.9, "r²SCAN-D4": 70.8, "range": "23.7 kJ/mol, 40% of their mean size", "signs": "agree"}, "of_which_zero_point_kJ_mol": 2.6, "entropy_at_298_K_J_mol_K": -188.0, "parting": ["Nb–Br 2.71 Å, order 0.62", "Si–I 2.71 Å, order 0.64"], "forming": ["Nb–I 2.81 Å, order 0.83", "Si–Br 2.45 Å, order 0.72"], "charge_on_the_first_reactants_atoms_e": 0.03, "structure_Å": "Nb 0.00 0.00 0.00; Br 0.89 2.28 0.05; Br -0.62 -2.30 -0.56; Br -2.28 0.71 0.29; Br 0.88 -0.57 2.15; Br -0.41 0.50 -2.64; I 3.85 -0.14 -4.50; Si 1.86 0.87 -3.47; H 1.16 1.12 -4.75; H 2.20 2.12 -2.78; I 2.43 -0.62 -1.28"}]}], "rates": {"°C": [100, 200, 300, 400], "log10_rate_constant_cm3_per_molecule_and_s": {"ωB97M-V": [-25.4, -23.4, -22.1, -21.1], "PW6B95-D3(BJ)": [-22.9, -21.5, -20.5, -19.8], "PBE0-D3(BJ)": [-23.8, -22.1, -21.0, -20.2], "r²SCAN-D4": [-26.3, -24.1, -22.6, -21.6], "range": [3.4, 2.6, 2.1, 1.8]}, "ωB97M-V_log10_chance_per_collision": [-15.6, -13.7, -12.4, -11.5], "ωB97M-V_limited_at_300_°C_by": "a saddle", "ωB97M-V_tunnelling_factor_at_the_highest_saddle": [1.0, 1.0, 1.0, 1.0]}, "run_times": ["search over shapes, conformers and spins, with the learned potential OrbMol-v2, 4 runs (5 to 6 atoms): 13 to 20 s each on 4 vCPUs (AMD EPYC).", "ωB97X-D3(BJ) relaxations and vibrations, and single points in four functionals, in PySCF, 2 runs (6 atoms): 955 to 1,966 s each on 8 vCPUs (AMD EPYC).", "ωB97X-D3(BJ) relaxations and vibrations, and single points in four functionals, in PySCF, 2 runs (5 atoms): 118 to 175 s each on 4 vCPUs (AMD EPYC).", "search for a reaction's path, with the learned potential OrbMol-v2, 2 runs (11 atoms): 138 to 242 s each on 16 vCPUs (Intel Xeon).", "ωB97X-D3(BJ) saddle search and vibrations, and single points in four functionals, in PySCF (11 atoms): 10,026 s on 32 vCPUs (AMD EPYC).", "CCSD(T) in a triple-zeta basis, and MP2 in that and a quadruple-zeta one, in PySCF, 2 runs (6 atoms): 1,318 to 1,991 s each on 32 vCPUs (AMD EPYC).", "CCSD(T) in a triple-zeta basis, and MP2 in that and a quadruple-zeta one, in PySCF, 2 runs (5 atoms): 105 to 122 s each on 8 vCPUs (AMD EPYC)."]}